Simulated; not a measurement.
{"property": "segregation of a dopant, solute or vacancy to a planar fault", "host": "InP", "host_structure": "zinc-blende", "fault": "coherent twin boundary on (1 1 1)", "guest": "Sb on a site of In, neutral", "series": ["Guests on sites of In at the coherent twin boundary on (1 1 1) in zinc-blende InP"], "definition": "A segregation energy is that of the cell with the guest at a site, less that with it at the reference, 8.2 Å from the fault's middle. A negative one means that the fault binds the guest. The twin is a rotated one, which keeps the crystal's polarity. The record is for this charge alone, which needn't be the stable one.", "method": "r²SCAN in VASP 6.6.1, with plane waves and PAW, in a fixed periodic cell of 240 sites, in which the faults lie 17 Å apart and the guest 14.6 Å from its images. The learned potential PET-MAD, which knows no charge, relaxed 20 starts, with the guest or its neighbours pushed off each site. r²SCAN relaxed every atom, from each ideal site, and from six pushes of the guest or a neighbour, shaken and without symmetry. It took the PAW files P, In and Sb_GW, and our own optimiser moved the atoms. Any Bader charges are critic2's, on VASP's grid, and any moments are within the PAW spheres. The plane waves had a cutoff of 350 eV, with Gaussian smearing of 0.01 eV, and energies are taken to zero width. The k-mesh was 2×2×1, shifted off Γ. Each final structure was run with and without spin, unless it had closed shells and a gap of over 0.4 eV, and the lower state kept. HSE06 and PBEsol repeated the main sites as single points on r²SCAN's structures, at 350 and 350 eV. The structures were scaled by 0.998 for PBEsol, which brings the pure host to that functional's own volume. HSE06 began from r²SCAN's spin, at the one k-point (¼, ¼, ¼) and with a coarser grid for the orbitals, and its energies add r²SCAN's change from those to its own mesh and grid. There is no spin–orbit coupling, and no vibration or temperature. Neighbours are listed out to 3.14 Å, or to 1.22 times the nearest one's distance if that is more. The clean fault's and the perfect crystal's values are from smaller cells, with their own meshes and cutoffs.", "known_errors": "No segregation energy has been checked against a measurement. Wider or longer cells moved ten guests' energies by 0.003 eV (3%) on average, and at most by 0.019. A search with about three times the starts, and harder shakes, changed one of 32 cases drawn at random by over 0.01 eV: an interstitial H, by 0.08. None of those guests had a lone pair. Any checks and tests that are quoted were made in another program, our DFT code, on like cells. On 33 cases in semiconductors, the two programs' segregation energies differed on average by 0.005 eV (2%) in r²SCAN and 0.004 (2%) in HSE06, and at most by 0.04 of 1.5 eV.", "segregation_energy_on_the_site_nearest_the_fault's_middle_eV": {"r2SCAN": -0.029, "HSE06": -0.027, "PBEsol": -0.028}, "agreement": "The methods agree on the sign. They span 0.002, or 7% of their mean size.", "lowest_site_near_the_fault": {"height_ang": 2.15, "segregation_energy_eV": {"r2SCAN": -0.076, "HSE06": -0.07, "PBEsol": -0.076}}, "sites": [{"height_ang": -1.29, "segregation_energy_eV": {"r2SCAN": -0.029, "HSE06": -0.027, "PBEsol": -0.028}, "r2SCAN": {"without_the_guest": {"stacking": "hexagonal", "neighbours_ang": "3 P at 2.576, 1 P at 2.582"}, "neighbours_ang": "3 P at 2.695, 1 P at 2.739", "move_off_the_site_ang": 0.01, "bader_charge_e": 0.8, "gap_on_a_mesh_that_misses_the_band_edges_eV": 0.73}}, {"height_ang": 2.15, "segregation_energy_eV": {"r2SCAN": -0.076, "HSE06": -0.07, "PBEsol": -0.076}, "r2SCAN": {"without_the_guest": {"stacking": "cubic", "neighbours_ang": "4 P at 2.574"}, "neighbours_ang": "1 P at 2.697, 2 P at 2.705, 1 P at 2.710", "move_off_the_site_ang": 0.03, "bader_charge_e": 0.8, "gap_on_a_mesh_that_misses_the_band_edges_eV": 0.75}}, {"height_ang": -4.73, "segregation_energy_eV": {"r2SCAN": -0.002}, "r2SCAN": {"without_the_guest": {"stacking": "cubic", "neighbours_ang": "4 P at 2.575"}, "neighbours_ang": "3 P at 2.697, 1 P at 2.716", "move_off_the_site_ang": 0.01, "bader_charge_e": 0.8, "gap_on_a_mesh_that_misses_the_band_edges_eV": 0.72}}, {"height_ang": 5.58, "segregation_energy_eV": {"r2SCAN": 0.0}, "r2SCAN": {"without_the_guest": {"stacking": "cubic", "neighbours_ang": "4 P at 2.575"}, "neighbours_ang": "3 P at 2.697, 1 P at 2.718", "move_off_the_site_ang": 0.01, "bader_charge_e": 0.8, "gap_on_a_mesh_that_misses_the_band_edges_eV": 0.71}}, {"height_ang": -8.16, "role": "the reference", "stands_at_eV": 0.0, "r2SCAN": {"without_the_guest": {"stacking": "cubic", "neighbours_ang": "4 P at 2.575"}, "neighbours_ang": "3 P at 2.698, 1 P at 2.719", "move_off_the_site_ang": 0.01, "bader_charge_e": 0.8, "gap_on_a_mesh_that_misses_the_band_edges_eV": 0.71}}], "change_in_the_fault's_energy_for_each_percent_of_those_sites_mJ_per_m2": {"about": "It's an estimate for dilute guests spread at random, with no segregation. One part sums the energies on the 3 atomic planes of In nearest the fault, and is uncertain by about 0.2, from the reference alone. The other is from the fault's own stress, as each per cent changes the lattice by +0.072%, taken as alike along all axes.", "r2SCAN": -1.0, "its_parts": {"from_the_sites": -1.1, "from_the_lattice": 0.1}}, "relaxation_volume_at_the_reference_from_the_cell's_pressure_r2SCAN_ang3": 11.4, "clean_fault_r2SCAN": {"energy_mJ_per_m2": 8.3, "expansion_along_the_normal_ang": 0.007, "volume_for_each_site_ang3": 26.29}, "perfect_crystal_r2SCAN": {"space_group": "F-43m (216)", "unstrained_cell_to_which_the_indices_refer": {"a_ang": 5.946, "b_ang": 5.946, "c_ang": 5.946, "alpha": 90.0, "beta": 90.0, "gamma": 90.0}, "bulk_modulus_at_fixed_shape_and_sites_GPa": 70, "unstrained_gap_on_its_own_denser_mesh_eV": 0.94}, "structures_r2SCAN": {"about": "The atoms are those nearest the guest, in Å from it, with z along the fault's normal.", "cell_ang": [[12.614, -7.283, 0.0], [0.0, 14.566, 0.0], [0.0, 0.0, 34.347]], "at_a_height_of_-1.29_ang": ["Sb 0.000 0.000 0.000", "P 2.192 1.265 -0.928", "P 0.002 -2.530 -0.928", "P -2.190 1.266 -0.929", "P 0.004 0.002 2.739", "In -2.113 -3.669 -0.013", "In -4.234 0.004 -0.013", "In -2.118 3.667 -0.014", "In 2.123 3.666 -0.013", "In 4.237 0.004 -0.013", "In 2.118 -3.669 -0.013", "In -2.120 1.228 3.469", "In 0.003 -2.451 3.469", "In 2.127 1.228 3.470", "In 2.122 1.224 -3.495", "In 0.001 -2.449 -3.496", "In -2.120 1.225 -3.497"], "at_the_reference": ["Sb 0.000 0.000 0.000", "P -0.004 -2.534 -0.920", "P -2.197 1.264 -0.921", "P 2.197 1.268 -0.925", "P -0.004 -0.002 2.719", "In 2.116 3.667 -0.011", "In 4.235 -0.002 -0.011", "In 2.116 -3.669 -0.010", "In -2.120 3.666 -0.011", "In -2.121 -3.670 -0.009", "In -4.239 -0.003 -0.010", "In 2.120 -1.227 3.466", "In -0.003 2.451 3.466", "In -2.127 -1.228 3.467", "In -0.002 -2.450 -3.488", "In -2.123 1.223 -3.489", "In 2.121 1.224 -3.491"]}, "run_times": ["r²SCAN relaxation of the perfect crystal, in VASP (2 atoms): 128 s on 16 vCPUs (AMD EPYC).", "r²SCAN relaxation of a fault, with single points of it and of the perfect crystal, in VASP (20 atoms): 197 s on 32 vCPUs (AMD EPYC).", "a search of a guest's sites and forms on the learned potential PET-MAD (240 atoms): 94 s on 16 vCPUs (AMD EPYC).", "r²SCAN runs of the wide cell without a guest, in VASP, 2 runs (240 atoms): 1,504 to 3,933 s each on 32 vCPUs (AMD EPYC).", "r²SCAN relaxation and single point of a guest at one site, in VASP, 35 runs (240 atoms): 2,331 to 8,207 s each on 32 vCPUs (AMD EPYC, Intel Xeon).", "HSE06 single points on r²SCAN's structures, in VASP, 3 runs (240 atoms): 3,809 to 7,858 s each on 32 vCPUs (AMD EPYC, Intel Xeon).", "PBEsol search for the perfect crystal's volume, in VASP (2 atoms): 20 s on 16 vCPUs (AMD EPYC).", "PBEsol single points on r²SCAN's structures, in VASP, 3 runs (240 atoms): 462 to 503 s each on 32 vCPUs (AMD EPYC, Intel Xeon)."]}